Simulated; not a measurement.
{"material": "Cmcm SrSn(010) on R3m InSe(0001)", "family": "metals on semiconductors and insulators", "design": {"substrate": "InSe R3m", "film": "SrSn", "fit": 1}, "method": "One abrupt interface between two stoichiometric slabs in vacuum, at 0 K, with the film strained to the substrate. Indices are on the axes of each space group's standard setting. Each crystal was relaxed beforehand in r²SCAN+rVV10 in VASP. The learned potential PET-MAD ranked its faces and endings, and with D3 chose the arrangement, and but for magnetic metals and some other magnets set the film's thinning and inner displacements and each slab's far face, which DFT holds as they are. r²SCAN+rVV10 in our DFT code (PAW, 480 eV, dipole correction) relaxed up to 6 Å on each side of the interface, and the same atoms of each slab alone, for up to three pairs of endings. The values are those of the pair with the highest work of separation less the cost of its two cuts, which is the potential's less what the bare slabs gain in DFT. Band edges are those of the unstrained bulk crystals in HSE06, plus any spin–orbit shift from r²SCAN in VASP, lined up by the atoms' potentials in each slab's middle, and followed to the interface along any field there.", "check_against_measurements": {"summary": "The barriers were compared with published measurements on 249 pairs, whatever face was measured and with a pair's two barriers related by its measured gap, and were 0.45 eV off for electrons and 0.53 for holes (root mean square), with the largest misses on wide gaps. Their differences between two substrates under one metal beat predicting none, though for electrons only narrowly without the gaps of over 5 eV, but those between two metals on one substrate didn't: they were 0.44 eV off against 0.38, though 70% of those measured at 0.2 eV or more had the right sign. The works were compared with those of 62 pairs, mostly from liquid drops on ceramics or glass and then raised by 28% (the median by which the solid metals' calculated surface energies exceed their liquids' measured surface tensions), and were 0.76 J/m² too high on average, most of all on nitrides, SiC and diamond, and their differences were worse than predicting none (1.04 against 0.54 J/m²). The dipole is unchecked. Where two metals' barriers were calculated to differ by 0.65 eV or more, the measured difference was typically a third of that, so a ranking of metals is the calculation's, and may not hold in real contacts. The 25 electron barriers that were calculated at 0.6 eV or less, with 1.5 eV or more for holes, were 0.5 eV too low on average. About a fifth of the library was added after this comparison: most of its magnets, ordered alloys and semimetals, every crystal of over 24 atoms, and those with Pr, Nd or a noble gas. Eleven electron barriers with those metals, seven of them Cr's, were then 0.77 eV off, or 0.43 without Cr on BN, which was 2.2 eV too low. Three more were stopped unfinished.", "properties": {"electron barrier": {"bar": "missed, with an error in a change of substrate of 0.63 eV, against a bar of 0.40 and 1.31 for predicting no change", "least_change_taken_as_resolved": "0.65 eV"}, "hole barrier": {"bar": "missed, with an error in a change of substrate of 0.80 eV, against a bar of 0.40 and 1.71 for predicting no change", "least_change_taken_as_resolved": "0.8 eV"}}, "failed": {"a barrier's change between two metals on one substrate": "an error of 0.44 eV, against a bar of 0.40 and 0.38 for predicting no change", "work of separation": "an error in a change of 1.04 J/m², against a bar of 0.45 and 0.54 for predicting no change"}}, "known_limit": "Against measurements of liquid metals on crystals with a gap, this method's works of separation did worse than predicting no change. They are those of ideal, clean faces, and can be many times the measured ones, above all on diamond, SiC and nitrides. Our DFT code often warns that a k-mesh, which is shifted off Γ, lacks the crystal's symmetry. For 107 bulk crystals with that warning, the HSE06 gaps were within 0.1 eV of VASP's. Its effect on the slabs is untested.", "warnings": ["Nothing tests how far the two crystals would react in time, or whether this interface could be grown. Other faces, endings or oxygen contents can give very different values."], "caution": "Some of these results are doubtful; see the notes after them.", "substrate": {"formula": "InSe", "space_group": "R3m", "lattice_lengths_A": [4.022, 4.022, 25.297], "face": "(0001)", "cells_in_the_ending": 1, "outer_planes_before_relaxing": "Se, In at 1.3 Å", "on_the_relaxed_bare_face": "each element's outermost atom lies at a depth of 0.0 Å for Se and 1.3 Å for In", "hse06_gap_eV": 1.12, "r2scan_rvv10_gap_without_spin_orbit_coupling_eV": 0.8, "spin_orbit_coupling_included": true, "bare_ionisation_energy_eV": 5.68, "bare_electron_affinity_eV": 4.55}, "film": {"formula": "SrSn", "space_group": "Cmcm", "lattice_lengths_A": [5.071, 12.067, 4.5], "face": "(010)", "cells_in_the_ending": 1, "outer_planes_before_relaxing": "Sr, Sn at 0.7 Å, Sn at 2.6 Å", "on_the_relaxed_bare_face": "each element's outermost atom lies at a depth of 0.0 Å for Sr and 0.5 Å for Sn", "note": "The lattice lengths are the unstrained crystal's, and the bare levels the strained film's.", "bare_work_function_eV": 2.17}, "fit": "4 cells of SrSn(010) on 7 of InSe(0001), with [102] along [41-50], in 98.1 Å² and 116 atoms; the film is strained by +4.9% and +2.4% in the plane and −1.4% along its normal", "values": {"electron_barrier_eV": -0.53, "hole_barrier_eV": 1.65, "work_of_separation_J_per_m2": 0.61, "shortest_distance_across_A": 3.21, "interface_dipole_eV": -1.85}, "standard_errors": {"electron_barrier_eV": 0.53, "hole_barrier_eV": 0.53, "interface_dipole_eV": 0.53}, "definitions": {"electron_barrier_eV": "The substrate's conduction edge less the Fermi level.", "hole_barrier_eV": "The Fermi level less the substrate's valence edge.", "work_of_separation_J_per_m2": "The energy to part the interface into two relaxed slabs, with the film still strained.", "shortest_distance_across_A": "The shortest distance between an atom of the substrate and one of the film.", "interface_dipole_eV": "How far joining raises the film's levels against the substrate's, from where a common vacuum level puts them.", "standard_errors": "Rough allowances for tied endings, a field in a slab, charge in r²SCAN's bands or a semimetal's gap on the k-mesh. They aren't statistical, and leave out the method's own error."}, "search": ["the learned potential PET-MAD, with D3's dispersion, relaxed 32 placings, and has a work of separation of 0.73 J/m² for this one", "InSe ends, before relaxing and in one cell of its face, in Se, In at 1.3 Å", "SrSn ends, before relaxing and in one cell of its face, in Sr, Sn at 0.7 Å, Sn at 2.6 Å"], "other_endings": [], "bonding": "shortest distance across 3.21 Å (Sr–Se, the film's atom first); contacts within 1.17 times their covalent radii and 0.7 Å of both atoms' shortest: Sr–Se 8.2 per nm² at 3.21–3.41 Å", "structure": {"cell_A": [[-2.011, 10.449, 0.0], [-8.044, -6.966, 0.0], [0.0, 0.0, 48.0]], "symbols": "Se In In Se Se In In Se Se In In Se Se In In Se Se In In Se Se In In Se Se In In Se Se In In Se Se In In Se Se In In Se Se In In Se Se In In Se Se In In Se Se In In Se Se In In Se Se In In Se Se In In Se Se In In Se Se In In Se Se In In Se Se In In Se Sr Sn Sn Sr Sr Sn Sn Sr Sr Sn Sn Sr Sr Sn Sn Sr Sr Sn Sn Sr Sr Sn Sn Sr Sr Sn Sn Sr Sr Sn Sn Sr", "substrate_atoms": 84, "positions_from_the_learned_potential_A": [[-4.02, 0.01, 7.0], [-6.03, -1.15, 8.27], [-6.03, -1.16, 11.07], [-4.02, 6.97, 12.34], [-6.03, -1.16, 15.44], [-4.02, -2.32, 16.71], [-4.02, -2.32, 19.5], [-6.03, -1.16, 20.77], [-4.02, -2.32, 23.87], [-6.04, -3.48, 25.09], [-8.0, -0.02, 27.98], [-4.04, -2.38, 29.23], [-6.03, 3.49, 7.0], [-8.04, 2.33, 8.27], [-8.04, 2.32, 11.07], [-4.02, 0.0, 12.34], [-8.04, 2.32, 15.44], [-6.03, 1.16, 16.71], [-6.03, 1.16, 19.5], [-8.04, 2.32, 20.77], [-6.03, 1.16, 23.87], [-8.04, 0.0, 25.14], [-2.03, 10.42, 27.92], [-5.95, 1.18, 29.26], [-2.01, 3.49, 7.0], [-4.02, 2.33, 8.27], [-4.02, 2.32, 11.07], [-0.0, 0.0, 12.34], [-4.02, 2.32, 15.44], [-2.01, 1.16, 16.71], [-2.01, 1.16, 19.5], [-4.02, 2.32, 20.77], [-2.01, 1.16, 23.87], [-4.02, 0.0, 25.12], [-6.0, 3.5, 27.95], [-2.0, 1.11, 29.36], [-4.02, 6.97, 7.0], [-6.03, 5.81, 8.27], [-6.03, 5.81, 11.07], [-2.01, 3.48, 12.34], [-6.03, 5.81, 15.44], [-4.02, 4.64, 16.71], [-4.02, 4.64, 19.5], [-6.03, 5.81, 20.77], [-4.02, 4.64, 23.87], [-6.03, 3.49, 25.12], [-6.06, -3.49, 27.88], [-3.93, 4.6, 29.3], [-6.03, -3.48, 7.0], [-8.04, -4.64, 8.27], [-8.04, -4.64, 11.07], [-6.03, 3.48, 12.34], [-8.04, -4.64, 15.44], [-8.04, 4.64, 16.71], [-8.04, 4.64, 19.5], [-8.04, -4.64, 20.77], [-8.04, 4.64, 23.87], [-0.01, -0.0, 25.1], [-1.91, 3.42, 27.98], [-8.07, 4.63, 29.27], [-8.04, 0.01, 7.0], [-2.01, 5.81, 8.27], [-2.01, 5.81, 11.07], [-6.03, -3.48, 12.34], [-2.01, 5.81, 15.44], [-8.04, -2.32, 16.71], [-8.04, -2.32, 19.5], [-2.01, 5.81, 20.77], [-8.04, -2.32, 23.87], [-2.01, 3.49, 25.14], [-3.98, 6.94, 27.95], [-7.99, -2.31, 29.37], [-8.04, -6.96, 7.0], [-2.01, -1.15, 8.27], [-2.01, -1.16, 11.07], [-8.04, 0.0, 12.34], [-2.01, -1.16, 15.44], [-2.01, 8.13, 16.71], [-2.01, 8.13, 19.5], [-2.01, -1.16, 20.77], [-2.01, 8.13, 23.87], [-4.02, 6.97, 25.12], [-3.96, -0.03, 27.92], [-1.97, 8.1, 29.36], [-7.5, 0.28, 41.0], [-5.74, -2.76, 40.55], [-1.97, 8.13, 38.6], [-8.26, -1.89, 37.92], [-1.97, 8.13, 35.16], [-8.26, -1.88, 34.58], [-7.48, 0.3, 32.72], [-5.8, -2.77, 31.86], [-0.96, 2.9, 41.0], [-9.26, 3.34, 40.55], [-3.48, 3.77, 38.6], [-1.72, 0.72, 37.92], [-3.48, 3.78, 35.14], [-1.71, 0.72, 34.57], [-0.96, 2.9, 32.72], [-9.3, 3.29, 31.86], [-5.99, 4.64, 41.0], [-4.23, 1.6, 40.55], [-6.5, -4.93, 38.6], [-6.75, 2.46, 37.92], [-6.5, -4.94, 35.14], [-6.75, 2.48, 34.57], [-5.99, 4.65, 32.71], [-4.18, 1.64, 31.85], [-2.47, -1.46, 41.0], [-2.72, 5.95, 40.55], [-4.99, -0.58, 38.6], [-5.24, 6.82, 37.92], [-4.98, -0.58, 35.13], [-5.23, 6.83, 34.56], [-2.49, -1.44, 32.69], [-2.64, 5.98, 31.86]], "relaxed_positions_A": [[-4.02, 0.01, 7.0], [-6.03, -1.15, 8.27], [-6.03, -1.16, 11.07], [-4.02, 6.97, 12.34], [-6.03, -1.16, 15.44], [-4.02, -2.32, 16.71], [-4.02, -2.32, 19.5], [-6.03, -1.16, 20.77], [-4.02, -2.32, 23.87], [-6.04, -3.49, 25.1], [-8.01, 0.01, 27.97], [-4.05, -2.37, 29.2], [-6.03, 3.49, 7.0], [-8.04, 2.33, 8.27], [-8.04, 2.32, 11.07], [-4.02, 0.0, 12.34], [-8.04, 2.32, 15.44], [-6.03, 1.16, 16.71], [-6.03, 1.16, 19.5], [-8.04, 2.32, 20.77], [-6.03, 1.16, 23.87], [-8.04, 0.0, 25.15], [-2.05, 10.43, 27.91], [-5.96, 1.22, 29.21], [-2.01, 3.49, 7.0], [-4.02, 2.33, 8.27], [-4.02, 2.32, 11.07], [0.0, 0.0, 12.34], [-4.02, 2.32, 15.44], [-2.01, 1.16, 16.71], [-2.01, 1.16, 19.5], [-4.02, 2.32, 20.77], [-2.01, 1.16, 23.87], [-4.02, -0.0, 25.12], [-6.01, 3.56, 27.93], [-2.02, 1.12, 29.35], [-4.02, 6.97, 7.0], [-6.03, 5.81, 8.27], [-6.03, 5.81, 11.07], [-2.01, 3.48, 12.34], [-6.03, 5.81, 15.44], [-4.02, 4.64, 16.71], [-4.02, 4.64, 19.5], [-6.03, 5.81, 20.77], [-4.02, 4.64, 23.87], [-6.03, 3.49, 25.13], [-6.09, -3.46, 27.87], [-3.91, 4.62, 29.25], [-6.03, -3.48, 7.0], [-8.04, -4.64, 8.27], [-8.04, -4.64, 11.07], [-6.03, 3.48, 12.34], [-8.04, -4.64, 15.44], [-8.04, 4.64, 16.71], [-8.04, 4.64, 19.5], [-8.04, -4.64, 20.77], [-8.04, 4.64, 23.87], [-0.01, -0.0, 25.11], [-1.89, 3.43, 27.97], [-8.09, 4.65, 29.24], [-8.04, 0.01, 7.0], [-2.01, 5.81, 8.27], [-2.01, 5.81, 11.07], [-6.03, -3.48, 12.34], [-2.01, 5.81, 15.44], [-8.04, -2.32, 16.71], [-8.04, -2.32, 19.5], [-2.01, 5.81, 20.77], [-8.04, -2.32, 23.87], [-2.0, 3.49, 25.15], [-3.97, 6.97, 27.93], [-7.99, -2.28, 29.35], [-8.04, -6.96, 7.0], [-2.01, -1.15, 8.27], [-2.01, -1.16, 11.07], [-8.04, 0.0, 12.34], [-2.01, -1.16, 15.44], [-2.01, 8.13, 16.71], [-2.01, 8.13, 19.5], [-2.01, -1.16, 20.77], [-2.01, 8.13, 23.87], [-4.02, 6.96, 25.13], [-3.97, -0.0, 27.91], [-1.97, 8.11, 29.35], [-7.5, 0.29, 41.0], [-5.74, -2.75, 40.55], [-1.97, 8.13, 38.61], [-8.26, -1.89, 37.92], [-1.97, 8.13, 35.14], [-8.26, -1.88, 34.57], [-7.48, 0.28, 32.69], [-5.77, -2.79, 31.88], [-0.96, 2.9, 41.0], [-9.25, 3.34, 40.55], [-3.48, 3.78, 38.61], [-1.72, 0.72, 37.92], [-3.48, 3.78, 35.13], [-1.71, 0.73, 34.57], [-0.96, 2.91, 32.68], [-9.3, 3.31, 31.89], [-5.99, 4.64, 41.0], [-4.23, 1.6, 40.55], [-6.49, -4.93, 38.61], [-6.75, 2.47, 37.92], [-6.5, -4.94, 35.14], [-6.75, 2.47, 34.57], [-6.0, 4.65, 32.69], [-4.2, 1.63, 31.88], [-2.47, -1.45, 41.0], [-2.72, 5.95, 40.55], [-4.98, -0.57, 38.61], [-5.24, 6.82, 37.92], [-4.98, -0.58, 35.12], [-5.23, 6.82, 34.56], [-2.49, -1.44, 32.68], [-2.7, 5.99, 31.89]], "largest_force_eV_per_A": 0.073}, "notes_on_the_results": {"warnings": ["The Fermi level has reached r²SCAN's own conduction band, whose carriers hold it back, so the barriers are less sure. The edges are read just behind the relaxed atoms.", "A negative barrier's size isn't reliable, since the edges were corrected after the charge had settled, and the k-mesh misses the band's extremum. It means that there is little or no barrier, and that the other is about the gap."]}, "run_times": ["structure search with the learned potential PET-MAD and D3 (116 atoms): 98 s on 16 vCPUs (AMD EPYC).", "r²SCAN+rVV10 potentials and edges of a bulk crystal in our DFT code (4 atoms): 8 s on 16 vCPUs (Intel Xeon).", "HSE06 band edges of a bulk crystal in our DFT code (4 atoms): 13 s on 16 vCPUs (AMD EPYC).", "r²SCAN+rVV10 relaxation of a slab in our DFT code, 2 runs (84 to 116 atoms): 118 to 182 s each on 16 vCPUs (AMD EPYC, Intel Xeon).", "r²SCAN+rVV10 single point of a slab in our DFT code (116 atoms): 296 s on 60 vCPUs (Intel Xeon).", "r²SCAN+rVV10 single point of a slab in our DFT code (84 atoms): 279 s on 16 vCPUs (Intel Xeon).", "r²SCAN+rVV10 relaxation of a slab in our DFT code (32 atoms): 212 s on 16 vCPUs (Intel Xeon).", "r²SCAN+rVV10 single point of a slab in our DFT code (32 atoms): 178 s on 16 vCPUs (Intel Xeon)."]}